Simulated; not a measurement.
{"series": "added HCl, on α-cristobalite SiO₂(101) with 4.9 single silanols per nm²", "what_changes": "the coverage", "about": "These values are gathered from the members' own records, and the series may have further members that aren't given here. A pair of members is compared in the methods that have both. The methods disagree on it if two put it in opposite orders, each by more than any stated margin, and it's otherwise too close to tell if one is within that margin. Signs are counted likewise. A percentage is null where the mean size is within the margin. Agreement between methods doesn't show that they're right.", "quantities": [{"quantity": "the mean energy of HCl(g) → HCl(surface, split or whole), in eV", "methods_and_checks": ["r²SCAN+rVV10, on the lowest structures that a search on learned potentials and DFT's relaxations found. A mean or a change counts from the starting surface. RPBE, rev-vdW-DF2 and HSE06 are single points on the r²SCAN+rVV10 structures and lattice, and of those only rev-vdW-DF2 has dispersion. The cell keeps the untreated lattice, so a modified layer can be strained. Energies have no zero-point, thermal or spin–orbit terms, and none is a barrier. These values haven't been checked against measurements."], "members": [{"member": "0.6 per nm², or 1/4 for each (1×1) cell of the unreconstructed face", "note": "The added atoms lie on the surface, and break none of its back bonds. Still whole: 0 of the 1 HCl. Formed, and still on the surface: 1 H₂O.", "r²SCAN+rVV10": -0.49, "RPBE": -0.23, "rev-vdW-DF2": -0.45, "HSE06": -0.36}, {"member": "1.2 per nm², or 1/2 for each (1×1) cell of the unreconstructed face", "note": "The added atoms lie on the surface, and break none of its back bonds. Still whole: 0 of the 2 HCl. Formed, and still on the surface: 2 H₂O (1 bonded to an atom of the surface).", "r²SCAN+rVV10": -0.54, "RPBE": -0.18, "rev-vdW-DF2": -0.49, "HSE06": -0.41}, {"member": "2.5 per nm², or 1 for each (1×1) cell of the unreconstructed face", "note": "The added atoms lie on the surface, and break none of its back bonds. Still whole: 0 of the 4 HCl. Formed, and still on the surface: 2 H₃O⁺.", "r²SCAN+rVV10": -0.53, "RPBE": -0.2, "rev-vdW-DF2": -0.49, "HSE06": -0.39}, {"member": "3.7 per nm², or 3/2 for each (1×1) cell of the unreconstructed face", "note": "The added atoms lie on the surface, and break none of its back bonds. Still whole: 2 of the 6 HCl. Formed, and still on the surface: 2 H₃O⁺.", "r²SCAN+rVV10": -0.54, "RPBE": -0.12, "rev-vdW-DF2": -0.49, "HSE06": -0.34}, {"member": "4.9 per nm², or 2 for each (1×1) cell of the unreconstructed face", "note": "The added atoms lie on the surface, and break none of its back bonds. Still whole: 4 of the 8 HCl. Formed, and still on the surface: 2 H₃O⁺.", "r²SCAN+rVV10": -0.54, "RPBE": -0.16, "rev-vdW-DF2": -0.5, "HSE06": -0.35}], "agreement": {"margin": 0.03, "all methods": {"on_each_member's_sign": {"agree": 5, "disagree": 0}, "on_each_pair's_order": {"agree": 0, "disagree": 3, "too_close_to_tell": 7}}, "RPBE against r²SCAN+rVV10": {"on_each_member's_sign": {"agree": 5, "disagree": 0}, "on_each_pair's_order": {"agree": 0, "disagree": 3, "too_close_to_tell": 7}, "mean_difference": 0.35, "mean_absolute_difference_as_percent_of_the_mean_size": 66.3, "mean_absolute_difference_in_changes_between_members_as_percent_of_their_mean_size": null}, "rev-vdW-DF2 against r²SCAN+rVV10": {"on_each_member's_sign": {"agree": 5, "disagree": 0}, "on_each_pair's_order": {"agree": 4, "disagree": 0, "too_close_to_tell": 6}, "mean_difference": 0.044, "mean_absolute_difference_as_percent_of_the_mean_size": 8.3, "mean_absolute_difference_in_changes_between_members_as_percent_of_their_mean_size": null}, "HSE06 against r²SCAN+rVV10": {"on_each_member's_sign": {"agree": 5, "disagree": 0}, "on_each_pair's_order": {"agree": 1, "disagree": 0, "too_close_to_tell": 9}, "mean_difference": 0.158, "mean_absolute_difference_as_percent_of_the_mean_size": 29.9, "mean_absolute_difference_in_changes_between_members_as_percent_of_their_mean_size": null}}}, {"quantity": "the rise of the vacuum level over the slab's inside, in eV", "methods_and_checks": ["r²SCAN+rVV10, on the lowest structures that a search on learned potentials and DFT's relaxations found. A mean or a change counts from the starting surface. RPBE, rev-vdW-DF2 and HSE06 are single points on the r²SCAN+rVV10 structures and lattice, and of those only rev-vdW-DF2 has dispersion. The cell keeps the untreated lattice, so a modified layer can be strained. Energies have no zero-point, thermal or spin–orbit terms, and none is a barrier. These values haven't been checked against measurements."], "members": [{"member": "0.6 per nm², or 1/4 for each (1×1) cell of the unreconstructed face", "r²SCAN+rVV10": -0.01, "RPBE": -0.01, "rev-vdW-DF2": -0.02, "HSE06": -0.01}, {"member": "1.2 per nm², or 1/2 for each (1×1) cell of the unreconstructed face", "r²SCAN+rVV10": 0.28, "RPBE": 0.29, "rev-vdW-DF2": 0.26, "HSE06": 0.28}, {"member": "2.5 per nm², or 1 for each (1×1) cell of the unreconstructed face", "r²SCAN+rVV10": 0.77, "RPBE": 0.76, "rev-vdW-DF2": 0.74, "HSE06": 0.77}, {"member": "3.7 per nm², or 3/2 for each (1×1) cell of the unreconstructed face", "r²SCAN+rVV10": 1.03, "RPBE": 1.04, "rev-vdW-DF2": 1.0, "HSE06": 1.03}, {"member": "4.9 per nm², or 2 for each (1×1) cell of the unreconstructed face", "r²SCAN+rVV10": 1.02, "RPBE": 1.03, "rev-vdW-DF2": 0.98, "HSE06": 1.02}], "agreement": {"margin": 0.03, "all methods": {"on_each_member's_sign": {"agree": 4, "disagree": 0, "too_close_to_tell": 1}, "on_each_pair's_order": {"agree": 9, "disagree": 0, "too_close_to_tell": 1}}, "RPBE against r²SCAN+rVV10": {"on_each_member's_sign": {"agree": 4, "disagree": 0, "too_close_to_tell": 1}, "on_each_pair's_order": {"agree": 9, "disagree": 0, "too_close_to_tell": 1}, "mean_difference": 0.004, "mean_absolute_difference_as_percent_of_the_mean_size": 1.3, "mean_absolute_difference_in_changes_between_members_as_percent_of_their_mean_size": 1.8}, "rev-vdW-DF2 against r²SCAN+rVV10": {"on_each_member's_sign": {"agree": 4, "disagree": 0, "too_close_to_tell": 1}, "on_each_pair's_order": {"agree": 9, "disagree": 0, "too_close_to_tell": 1}, "mean_difference": -0.026, "mean_absolute_difference_as_percent_of_the_mean_size": 4.2, "mean_absolute_difference_in_changes_between_members_as_percent_of_their_mean_size": 2.5}, "HSE06 against r²SCAN+rVV10": {"on_each_member's_sign": {"agree": 4, "disagree": 0, "too_close_to_tell": 1}, "on_each_pair's_order": {"agree": 9, "disagree": 0, "too_close_to_tell": 1}, "mean_difference": 0.0, "mean_absolute_difference_as_percent_of_the_mean_size": 0.0, "mean_absolute_difference_in_changes_between_members_as_percent_of_their_mean_size": 0.0}}}, {"quantity": "the energy to take off H₂O(g), in eV", "methods_and_checks": ["r²SCAN+rVV10. Each value is one local removal from the lowest structure that a search found, with ligands from within 5 Å. What stays behind was only relaxed, so a value is an upper bound, and can jump by several eV between members with the atom that was within reach and how well its hole heals. All the methods share those structures, so their agreement doesn't make such a jump a trend in etching. None has been checked against a measurement. RPBE, rev-vdW-DF2 and HSE06 are single points on the r²SCAN+rVV10 structures and lattice, and of those only rev-vdW-DF2 has dispersion. The cell keeps the untreated lattice, so a modified layer can be strained. Energies have no zero-point, thermal or spin–orbit terms, and none is a barrier."], "members": [{"member": "0.6 per nm², or 1/4 for each (1×1) cell of the unreconstructed face", "note": "Bonds cut: none. It had 2 of its 2 ligands already.", "r²SCAN+rVV10": 0.66, "RPBE": 0.35, "rev-vdW-DF2": 0.62, "HSE06": 0.52}, {"member": "1.2 per nm², or 1/2 for each (1×1) cell of the unreconstructed face", "note": "Bonds cut: none. It had 2 of its 2 ligands already.", "r²SCAN+rVV10": 0.86, "RPBE": 0.37, "rev-vdW-DF2": 0.78, "HSE06": 0.72}, {"member": "2.5 per nm², or 1 for each (1×1) cell of the unreconstructed face", "note": "Bonds cut: 1 O–H. It had 2 of its 2 ligands already.", "r²SCAN+rVV10": 0.86, "RPBE": 0.46, "rev-vdW-DF2": 0.78, "HSE06": 0.71}, {"member": "3.7 per nm², or 3/2 for each (1×1) cell of the unreconstructed face", "note": "Bonds cut: 1 Si–O and 1 Cl–H. It had 1 of its 2 ligands, and took 1 from other atoms.", "r²SCAN+rVV10": 1.15, "RPBE": 0.44, "rev-vdW-DF2": 1.03, "HSE06": 0.86}, {"member": "4.9 per nm², or 2 for each (1×1) cell of the unreconstructed face", "note": "Bonds cut: 1 Si–O and 1 Cl–H. It had 1 of its 2 ligands, and took 1 from other atoms.", "r²SCAN+rVV10": 0.97, "RPBE": 0.67, "rev-vdW-DF2": 0.93, "HSE06": 0.85}], "agreement": {"margin": 0.03, "all methods": {"on_each_member's_sign": {"agree": 5, "disagree": 0}, "on_each_pair's_order": {"agree": 6, "disagree": 1, "too_close_to_tell": 3}}, "RPBE against r²SCAN+rVV10": {"on_each_member's_sign": {"agree": 5, "disagree": 0}, "on_each_pair's_order": {"agree": 6, "disagree": 1, "too_close_to_tell": 3}, "mean_difference": -0.442, "mean_absolute_difference_as_percent_of_the_mean_size": 49.1, "mean_absolute_difference_in_changes_between_members_as_percent_of_their_mean_size": 91.7}, "rev-vdW-DF2 against r²SCAN+rVV10": {"on_each_member's_sign": {"agree": 5, "disagree": 0}, "on_each_pair's_order": {"agree": 9, "disagree": 0, "too_close_to_tell": 1}, "mean_difference": -0.072, "mean_absolute_difference_as_percent_of_the_mean_size": 8.0, "mean_absolute_difference_in_changes_between_members_as_percent_of_their_mean_size": 18.3}, "HSE06 against r²SCAN+rVV10": {"on_each_member's_sign": {"agree": 5, "disagree": 0}, "on_each_pair's_order": {"agree": 8, "disagree": 0, "too_close_to_tell": 2}, "mean_difference": -0.168, "mean_absolute_difference_as_percent_of_the_mean_size": 18.7, "mean_absolute_difference_in_changes_between_members_as_percent_of_their_mean_size": 32.1}}}]}